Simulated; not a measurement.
{"material": "Fd-3m La₂Zr₂O₇(110) on P2/c Lu₂WO₆(001)", "family": "junctions of semiconductors and insulators", "design": {"substrate": "Lu2WO6", "film": "La2Zr2O7", "fit": 1}, "method": "One abrupt interface between two stoichiometric slabs in vacuum, at 0 K, with the film strained to the substrate. Indices are on the axes of each space group's standard setting. Each crystal was relaxed beforehand in r²SCAN+rVV10 in VASP. The learned potential PET-MAD ranked its faces and endings, and with D3 chose the arrangement, and but for magnetic metals and some other magnets set the film's thinning and inner displacements and each slab's far face, which DFT holds as they are. r²SCAN+rVV10 in our DFT code (PAW, 480 eV, dipole correction) relaxed up to 6 Å on each side of the interface, and the same atoms of each slab alone, for up to three pairs of endings. The values are those of the pair with the highest work of separation less the cost of its two cuts, which is the potential's less what the bare slabs gain in DFT. Band edges are those of the unstrained bulk crystals in HSE06, plus any spin–orbit shift from r²SCAN in VASP, lined up by the atoms' potentials in each slab's middle, and followed to the interface along any field there.", "check_against_measurements": {"summary": "The valence offsets were compared with published measurements on 103 pairs, whatever face was measured, and the conduction offsets on 40, many of them derived from measured gaps. They were 0.91 and 0.93 eV off (root mean square). Half of the valence offsets were within 0.38 eV, but 19 missed by over 1 eV, and the worst by 3.9 eV. Sorted afterwards, those with a face that is said to be made neutral by a partly filled plane, or with a warning of a field, did no better than predicting no change, and those with a gap of over 6 eV were about 1.2 eV off. The work and the dipole are unchecked. About a fifth of the library was added after this comparison: most of its magnets, ordered alloys and semimetals, every crystal of over 24 atoms, and those with Pr, Nd or a noble gas.", "properties": {"valence offset": {"bar": "missed, with a mean error in a change of 0.92 eV, against a bar of 0.35 and 1.76 for predicting no change", "least_change_taken_as_resolved": "0.95 eV"}, "conduction offset": {"bar": "missed, with a mean error in a change of 0.70 eV, against a bar of 0.35 and 1.42 for predicting no change", "least_change_taken_as_resolved": "0.95 eV"}}}, "known_limit": "Where our DFT code holds a lanthanide's 4f shell in the core, it uses pslibrary's PAW files with an added f projector. That projector was set by agreement with VASP, so a repeat in VASP isn't wholly independent. Our DFT code often warns that a k-mesh, which is shifted off Γ, lacks the crystal's symmetry. For 107 bulk crystals with that warning, the HSE06 gaps were within 0.1 eV of VASP's. Its effect on the slabs is untested.", "warnings": ["The 4f electrons of Lu are held in the core, as for a trivalent atom, by pslibrary's PAW files with an added f projector that was set by agreement with VASP.", "Only those faces of Lu₂WO₆ that have small cells were tried, so it may have one of lower energy.", "Nothing tests how far the two crystals would react in time, or whether this interface could be grown. Other faces, endings or oxygen contents can give very different values."], "caution": "Some of these results are doubtful; see the notes after them.", "substrate": {"formula": "Lu2WO6", "space_group": "P2/c", "lattice_lengths_A": [7.454, 5.209, 11.105], "face": "(001)", "cells_in_the_ending": 1, "outer_planes_before_relaxing": "O, LuO at 1.3 Å, WO₂ at 1.7 Å, Lu₂O₂ at 3.1 Å (the cut goes through a plane of LuO₂, and leaves it partly filled, with O)", "on_the_relaxed_bare_face": "each element's outermost atom lies at a depth of 0.0 Å for O, 1.2 Å for Lu and 1.5 Å for W", "hse06_gap_eV": 4.74, "r2scan_rvv10_gap_without_spin_orbit_coupling_eV": 3.73, "spin_orbit_coupling_included": true, "bare_ionisation_energy_eV": 7.73, "bare_electron_affinity_eV": 2.99}, "film": {"formula": "La2Zr2O7", "space_group": "Fd-3m", "lattice_lengths_A": [10.784, 10.784, 10.784], "face": "(110)", "cells_in_the_ending": 1, "outer_planes_before_relaxing": "O₂, LaZr at 0.3 Å, O₂ at 0.7 Å, La₂Zr₂O₆ at 2.2 Å (the cut goes through a plane of O₄, and leaves it partly filled, with O₂)", "on_the_relaxed_bare_face": "each element's outermost atom lies at a depth of 0.0 Å for O, 0.2 Å for La and 0.3 Å for Zr", "note": "The lattice lengths are the unstrained crystal's, and the bare levels the strained film's.", "hse06_gap_eV": 5.55, "r2scan_rvv10_gap_without_spin_orbit_coupling_eV": 4.49, "spin_orbit_coupling_included": true, "bare_ionisation_energy_eV": 6.59, "bare_electron_affinity_eV": 1.04}, "fit": "1 cell of La₂Zr₂O₇(110) on 2 of Lu₂WO₆(001), with [1-10] along [100], in 77.7 Å² and 254 atoms; the film is strained by −2.2% and −3.4% in the plane and +2.4% along its normal", "values": {"valence_offset_eV": 0.5, "conduction_offset_eV": 1.31, "work_of_separation_J_per_m2": 1.76, "shortest_distance_across_A": 1.9, "interface_dipole_eV": -0.63, "alignment": "staggered (type II), with the lower conduction edge in Lu₂WO₆ and the higher valence edge in La₂Zr₂O₇"}, "standard_errors": {}, "definitions": {"valence_offset_eV": "The film's valence edge less the substrate's.", "conduction_offset_eV": "The film's conduction edge less the substrate's.", "work_of_separation_J_per_m2": "The energy to part the interface into two relaxed slabs, with the film still strained.", "shortest_distance_across_A": "The shortest distance between an atom of the substrate and one of the film.", "interface_dipole_eV": "How far joining raises the film's levels against the substrate's, from where a common vacuum level puts them."}, "search": ["the learned potential PET-MAD, with D3's dispersion, relaxed 32 placings of 2 pairs of endings, and has a work of separation of 1.79 J/m² for this one", "Lu₂WO₆ ends, before relaxing and in one cell of its face, in O, LuO at 1.3 Å, WO₂ at 1.7 Å, Lu₂O₂ at 3.1 Å (the cut goes through a plane of LuO₂, and leaves it partly filled, with O)", "La₂Zr₂O₇ ends, before relaxing and in one cell of its face, in O₂, LaZr at 0.3 Å, O₂ at 0.7 Å, La₂Zr₂O₆ at 2.2 Å (the cut goes through a plane of O₄, and leaves it partly filled, with O₂)"], "other_endings": ["in the same DFT with Lu₂WO₆ ending in LuO₂, WO₂ at 0.6 Å, Lu₂O₂ at 2.0 Å, O₂ at 2.4 Å, which ranks 0.19 J/m² behind: valence offset +0.57 eV, conduction offset +1.38 eV, dipole −0.64 eV and work of separation 1.65 J/m², with a bare ionisation energy of 7.80 eV for Lu₂WO₆ and O–W nearest across (its joined cell's furthest atom, of O, moved 0.86 Å)"], "bonding": "shortest distance across 1.90 Å (O–W, the film's atom first); contacts within 1.17 times their covalent radii and 0.7 Å of both atoms' shortest: O–W 1.3 per nm² at 1.90 Å, Zr–O 2.6 per nm² at 1.98–2.36 Å, O–Lu 2.6 per nm² at 2.11–2.27 Å, La–O 2.6 per nm² at 2.38–2.52 Å", "structure": {"cell_A": [[0.0, 7.454, 0.0], [-10.417, 0.0, 0.0], [0.0, 0.0, 56.0]], "symbols": "O O Lu O W O O O Lu Lu O O W O O Lu O O O O Lu O W O O O Lu Lu O O W O O Lu O O O O Lu O W O O O Lu Lu O O W O O Lu O O O O Lu O W O O O Lu Lu O O O W O Lu O O O O Lu O W O O O Lu Lu O O W O O Lu O O O O Lu O W O O O Lu Lu O O W O O Lu O O O O Lu O W O O O Lu Lu O O W O O Lu O O O O Lu O W O O O Lu Lu O O O W O Lu O O O O La Zr O O La La Zr Zr O O O O O O O O O O La La Zr Zr O O O O La La Zr Zr O O O O O O O O O O La La Zr Zr O O O O La La Zr Zr O O O O O O O O O O La La Zr Zr O O O O La La Zr Zr O O O O O O O O O O La La Zr Zr O O O O La La Zr Zr O O O O O O O O La Zr O O", "substrate_atoms": 144, "positions_from_the_learned_potential_A": [[-3.17, 0.87, 6.65], [-10.35, 6.55, 7.81], [-4.0, 4.47, 8.14], [-2.76, 6.17, 8.23], [-3.88, 0.44, 8.14], [-4.71, 2.24, 8.21], [-5.29, 4.48, 9.69], [-2.57, 0.9, 9.53], [-0.95, 2.37, 9.94], [-1.29, 6.3, 9.73], [-2.76, 4.02, 9.9], [-5.11, 0.43, 10.1], [-3.96, 4.48, 11.37], [-4.52, 2.74, 11.41], [-2.75, 6.1, 11.4], [-3.62, 0.68, 11.63], [-0.1, 5.64, 11.82], [-1.87, 2.05, 12.01], [-3.39, 4.29, 13.11], [-5.04, 0.74, 13.29], [-1.64, 5.61, 13.39], [-2.41, 0.18, 13.66], [-1.28, 1.84, 13.76], [-0.73, 3.6, 13.76], [-0.19, 5.97, 14.97], [-2.7, 2.25, 15.02], [-4.25, 3.88, 15.23], [-3.97, 0.15, 15.23], [-2.7, 5.51, 15.45], [-0.19, 1.79, 15.49], [-1.28, 5.92, 16.7], [-0.73, 4.16, 16.7], [-2.41, 0.12, 16.8], [-1.64, 2.15, 17.07], [-5.04, 7.02, 17.17], [-3.39, 3.47, 17.36], [-1.82, 5.72, 18.47], [-0.17, 2.17, 18.66], [-3.57, 7.04, 18.76], [-2.8, 1.61, 19.03], [-3.93, 3.27, 19.13], [-4.48, 5.03, 19.13], [-5.02, 7.4, 20.34], [-2.5, 3.68, 20.38], [-0.96, 5.31, 20.6], [-1.24, 1.58, 20.6], [-2.5, 6.94, 20.81], [-5.02, 3.22, 20.86], [-3.93, 7.35, 22.07], [-4.48, 5.59, 22.07], [-2.8, 1.55, 22.17], [-3.57, 3.58, 22.43], [-0.17, 0.99, 22.54], [-1.82, 4.9, 22.72], [-3.36, 7.19, 23.85], [-5.06, 3.53, 24.05], [-1.59, 1.08, 24.18], [-2.46, 3.08, 24.47], [-1.29, 4.73, 24.49], [-0.74, 6.47, 24.46], [-0.2, 1.34, 25.84], [-2.6, 5.18, 25.86], [-4.24, 6.75, 25.87], [-3.9, 3.05, 26.12], [-2.78, 0.96, 26.43], [-0.06, 4.7, 26.17], [-0.88, 7.05, 27.68], [-1.44, 1.39, 27.75], [-2.42, 3.15, 27.66], [-1.1, 4.83, 27.94], [-5.21, 2.28, 28.27], [-1.99, 1.23, 29.45], [-8.38, 0.87, 6.65], [-5.14, 6.55, 7.81], [-9.21, 4.47, 8.14], [-7.97, 6.17, 8.23], [-9.09, 0.44, 8.14], [-9.92, 2.24, 8.21], [-0.08, 4.48, 9.69], [-7.78, 0.9, 9.53], [-6.15, 2.37, 9.94], [-6.5, 6.3, 9.73], [-7.97, 4.02, 9.9], [-10.32, 0.43, 10.1], [-9.17, 4.48, 11.37], [-9.73, 2.74, 11.41], [-7.96, 6.1, 11.4], [-8.83, 0.68, 11.63], [-5.31, 5.64, 11.82], [-7.08, 2.05, 12.01], [-8.59, 4.29, 13.11], [-10.25, 0.74, 13.29], [-6.85, 5.61, 13.39], [-7.62, 0.18, 13.66], [-6.49, 1.84, 13.76], [-5.94, 3.6, 13.76], [-5.39, 5.97, 14.97], [-7.91, 2.25, 15.02], [-9.46, 3.88, 15.23], [-9.17, 0.15, 15.23], [-7.91, 5.51, 15.45], [-5.39, 1.79, 15.49], [-6.49, 5.92, 16.7], [-5.94, 4.16, 16.7], [-7.62, 0.12, 16.8], [-6.85, 2.15, 17.07], [-10.25, 7.02, 17.17], [-8.59, 3.47, 17.36], [-7.03, 5.72, 18.47], [-5.37, 2.17, 18.66], [-8.78, 7.04, 18.76], [-8.01, 1.61, 19.03], [-9.14, 3.27, 19.13], [-9.69, 5.03, 19.13], [-10.23, 7.4, 20.34], [-7.71, 3.68, 20.38], [-6.17, 5.31, 20.6], [-6.45, 1.58, 20.6], [-7.71, 6.94, 20.81], [-10.23, 3.22, 20.86], [-9.14, 7.35, 22.07], [-9.69, 5.59, 22.07], [-8.01, 1.55, 22.17], [-8.78, 3.58, 22.43], [-5.37, 0.99, 22.54], [-7.03, 4.9, 22.72], [-8.58, 7.15, 23.83], [-10.32, 3.56, 24.03], [-6.83, 1.02, 24.13], [-7.63, 3.01, 24.37], [-6.45, 4.69, 24.44], [-5.88, 6.45, 24.46], [-5.4, 1.4, 25.82], [-7.85, 5.07, 25.64], [-9.5, 6.81, 25.94], [-9.16, 2.94, 25.96], [-7.88, 0.91, 26.18], [-5.29, 4.7, 26.22], [-5.7, 7.0, 27.6], [-6.49, 1.26, 27.5], [-7.62, 2.98, 27.56], [-6.87, 5.05, 27.64], [-0.0, 2.62, 28.01], [-8.65, 6.21, 27.82], [-7.38, 4.94, 49.35], [-7.38, 0.87, 49.35], [-8.91, 2.92, 49.16], [-8.49, 6.64, 49.0], [-10.01, 0.64, 48.76], [-10.01, 5.17, 48.75], [-6.06, 1.08, 47.33], [-6.06, 4.73, 47.32], [-0.84, 0.95, 47.18], [-0.84, 4.87, 47.17], [-7.73, 2.91, 47.28], [-4.89, 6.63, 47.19], [-1.81, 6.63, 47.32], [-0.66, 2.91, 47.7], [-7.84, 6.63, 47.15], [-4.52, 2.91, 47.21], [-9.98, 0.79, 45.66], [-2.18, 1.32, 45.62], [-2.18, 4.49, 45.61], [-9.98, 5.03, 45.65], [-3.54, 6.64, 45.35], [-8.55, 2.91, 45.17], [-8.66, 6.64, 45.23], [-3.52, 2.91, 45.38], [-7.41, 5.08, 44.92], [-4.81, 4.44, 44.91], [-4.81, 1.38, 44.9], [-7.41, 0.74, 44.91], [-0.89, 4.77, 43.33], [-0.89, 1.05, 43.33], [-6.09, 4.77, 43.33], [-6.1, 1.05, 43.32], [-2.22, 6.63, 43.33], [-9.97, 2.91, 43.33], [-6.98, 2.91, 43.33], [-5.22, 6.63, 43.33], [-2.66, 2.9, 43.33], [-9.53, 6.64, 43.33], [-4.81, 4.46, 41.7], [-7.38, 5.09, 41.7], [-7.39, 0.74, 41.7], [-4.81, 1.35, 41.7], [-8.7, 2.91, 41.37], [-3.49, 6.64, 41.37], [-3.49, 2.91, 41.37], [-8.7, 6.64, 41.37], [-2.17, 1.35, 41.04], [-10.02, 0.74, 41.05], [-10.02, 5.08, 41.04], [-2.18, 4.47, 41.05], [-6.1, 1.04, 39.42], [-6.1, 4.77, 39.42], [-0.89, 1.04, 39.42], [-0.89, 4.77, 39.42], [-7.43, 2.91, 39.42], [-4.76, 6.64, 39.42], [-1.77, 6.64, 39.42], [-0.01, 2.91, 39.42], [-7.87, 6.62, 39.42], [-4.32, 2.91, 39.42], [-10.02, 0.73, 37.79], [-2.17, 1.36, 37.8], [-2.18, 4.47, 37.8], [-10.02, 5.08, 37.8], [-3.49, 6.64, 37.47], [-8.7, 2.91, 37.47], [-8.7, 6.64, 37.47], [-3.49, 2.91, 37.47], [-7.38, 5.08, 37.14], [-4.81, 4.46, 37.14], [-4.81, 1.35, 37.14], [-7.38, 0.74, 37.14], [-0.89, 4.77, 35.52], [-0.89, 1.05, 35.52], [-6.09, 4.77, 35.52], [-6.1, 1.05, 35.51], [-2.22, 6.63, 35.52], [-9.97, 2.91, 35.52], [-6.98, 2.91, 35.51], [-5.22, 6.63, 35.52], [-2.66, 2.9, 35.52], [-9.53, 6.64, 35.52], [-4.8, 4.5, 33.93], [-7.4, 5.05, 33.91], [-7.51, 0.7, 34.1], [-4.82, 1.41, 33.94], [-8.55, 2.78, 33.56], [-3.58, 6.71, 33.49], [-3.54, 2.92, 33.52], [-8.68, 6.65, 33.56], [-2.23, 1.35, 33.15], [-10.08, 0.7, 33.15], [-9.98, 4.99, 33.26], [-2.17, 4.51, 33.31], [-5.43, 1.34, 30.8], [-6.1, 4.85, 31.75], [-0.97, 0.97, 31.55], [-0.86, 4.8, 31.83], [-7.28, 2.67, 31.6], [-4.87, 6.79, 31.6], [-1.79, 6.57, 31.56], [-0.24, 2.91, 31.47], [-7.96, 6.53, 31.66], [-4.26, 3.11, 31.6], [-9.84, 0.66, 30.24], [-10.34, 5.07, 29.85], [-8.81, 2.81, 29.77], [-8.77, 6.5, 29.78], [-7.32, 4.86, 29.7], [-7.33, 0.81, 29.15]], "relaxed_positions_A": [[-3.17, 0.87, 6.65], [-10.35, 6.55, 7.81], [-4.0, 4.47, 8.14], [-2.76, 6.17, 8.23], [-3.88, 0.44, 8.14], [-4.71, 2.24, 8.21], [-5.29, 4.48, 9.69], [-2.57, 0.9, 9.53], [-0.95, 2.37, 9.94], [-1.29, 6.3, 9.73], [-2.76, 4.02, 9.9], [-5.11, 0.43, 10.1], [-3.96, 4.48, 11.37], [-4.52, 2.74, 11.41], [-2.75, 6.1, 11.4], [-3.62, 0.68, 11.63], [-0.1, 5.64, 11.82], [-1.87, 2.05, 12.01], [-3.39, 4.29, 13.11], [-5.04, 0.74, 13.29], [-1.64, 5.61, 13.39], [-2.41, 0.18, 13.66], [-1.28, 1.84, 13.76], [-0.73, 3.6, 13.76], [-0.19, 5.97, 14.97], [-2.7, 2.25, 15.02], [-4.25, 3.88, 15.23], [-3.97, 0.15, 15.23], [-2.7, 5.51, 15.45], [-0.19, 1.79, 15.49], [-1.28, 5.92, 16.7], [-0.73, 4.16, 16.7], [-2.41, 0.12, 16.8], [-1.64, 2.15, 17.07], [-5.04, 7.02, 17.17], [-3.39, 3.47, 17.36], [-1.82, 5.72, 18.47], [-0.17, 2.17, 18.66], [-3.57, 7.04, 18.76], [-2.8, 1.61, 19.03], [-3.93, 3.27, 19.13], [-4.48, 5.03, 19.13], [-5.02, 7.4, 20.34], [-2.5, 3.68, 20.38], [-0.96, 5.31, 20.6], [-1.24, 1.58, 20.6], [-2.5, 6.94, 20.81], [-5.02, 3.22, 20.86], [-3.93, 7.35, 22.07], [-4.48, 5.59, 22.07], [-2.8, 1.55, 22.17], [-3.57, 3.58, 22.43], [-0.17, 0.99, 22.54], [-1.82, 4.9, 22.72], [-3.36, 7.18, 23.84], [-5.04, 3.53, 24.03], [-1.61, 1.06, 24.18], [-2.45, 3.08, 24.44], [-1.29, 4.72, 24.5], [-0.75, 6.47, 24.46], [-0.19, 1.34, 25.78], [-2.59, 5.18, 25.86], [-4.26, 6.75, 25.85], [-3.93, 3.0, 26.09], [-2.77, 0.93, 26.34], [-0.03, 4.71, 26.15], [-0.84, 7.02, 27.58], [-1.41, 1.38, 27.65], [-2.38, 3.12, 27.56], [-1.1, 4.81, 27.87], [-5.17, 2.39, 28.02], [-1.92, 1.19, 29.34], [-8.38, 0.87, 6.65], [-5.14, 6.55, 7.81], [-9.21, 4.47, 8.14], [-7.97, 6.17, 8.23], [-9.09, 0.44, 8.14], [-9.92, 2.24, 8.21], [-0.08, 4.48, 9.69], [-7.78, 0.9, 9.53], [-6.15, 2.37, 9.94], [-6.5, 6.3, 9.73], [-7.97, 4.02, 9.9], [-10.32, 0.43, 10.1], [-9.17, 4.48, 11.37], [-9.73, 2.74, 11.41], [-7.96, 6.1, 11.4], [-8.83, 0.68, 11.63], [-5.31, 5.64, 11.82], [-7.08, 2.05, 12.01], [-8.59, 4.29, 13.11], [-10.25, 0.74, 13.29], [-6.85, 5.61, 13.39], [-7.62, 0.18, 13.66], [-6.49, 1.84, 13.76], [-5.94, 3.6, 13.76], [-5.39, 5.97, 14.97], [-7.91, 2.25, 15.02], [-9.46, 3.88, 15.23], [-9.17, 0.15, 15.23], [-7.91, 5.51, 15.45], [-5.39, 1.79, 15.49], [-6.49, 5.92, 16.7], [-5.94, 4.16, 16.7], [-7.62, 0.12, 16.8], [-6.85, 2.15, 17.07], [-10.25, 7.02, 17.17], [-8.59, 3.47, 17.36], [-7.03, 5.72, 18.47], [-5.37, 2.17, 18.66], [-8.78, 7.04, 18.76], [-8.01, 1.61, 19.03], [-9.14, 3.27, 19.13], [-9.69, 5.03, 19.13], [-10.23, 7.4, 20.34], [-7.71, 3.68, 20.38], [-6.17, 5.31, 20.6], [-6.45, 1.58, 20.6], [-7.71, 6.94, 20.81], [-10.23, 3.22, 20.86], [-9.14, 7.35, 22.07], [-9.69, 5.59, 22.07], [-8.01, 1.55, 22.17], [-8.78, 3.58, 22.43], [-5.37, 0.99, 22.54], [-7.03, 4.9, 22.72], [-8.59, 7.15, 23.83], [-10.29, 3.57, 24.02], [-6.84, 1.01, 24.13], [-7.62, 3.01, 24.35], [-6.44, 4.68, 24.44], [-5.9, 6.45, 24.44], [-5.38, 1.35, 25.73], [-7.85, 5.07, 25.64], [-9.49, 6.82, 25.94], [-9.15, 2.94, 25.93], [-7.87, 0.91, 26.15], [-5.29, 4.7, 26.19], [-5.69, 7.0, 27.55], [-6.47, 1.29, 27.47], [-7.62, 2.99, 27.51], [-6.85, 5.06, 27.61], [0.01, 2.63, 27.93], [-8.6, 6.25, 27.79], [-7.41, 4.89, 49.33], [-7.41, 0.82, 49.33], [-8.94, 2.87, 49.13], [-8.52, 6.59, 48.98], [-10.04, 0.59, 48.74], [-10.04, 5.13, 48.73], [-6.08, 1.03, 47.31], [-6.09, 4.68, 47.3], [-0.86, 0.9, 47.16], [-0.87, 4.82, 47.15], [-7.75, 2.86, 47.26], [-4.91, 6.59, 47.17], [-1.84, 6.59, 47.29], [-0.69, 2.86, 47.68], [-7.86, 6.59, 47.13], [-4.54, 2.86, 47.19], [-10.0, 0.74, 45.64], [-2.21, 1.27, 45.6], [-2.21, 4.44, 45.59], [-10.01, 4.99, 45.63], [-3.57, 6.59, 45.33], [-8.57, 2.86, 45.14], [-8.69, 6.59, 45.2], [-3.55, 2.86, 45.36], [-7.43, 5.03, 44.89], [-4.84, 4.39, 44.88], [-4.84, 1.33, 44.88], [-7.43, 0.69, 44.89], [-0.91, 4.72, 43.3], [-0.91, 1.0, 43.3], [-6.12, 4.72, 43.3], [-6.12, 1.0, 43.3], [-2.25, 6.58, 43.3], [-9.99, 2.86, 43.3], [-7.0, 2.86, 43.3], [-5.24, 6.58, 43.31], [-2.69, 2.85, 43.3], [-9.56, 6.59, 43.3], [-4.84, 4.41, 41.68], [-7.41, 5.04, 41.68], [-7.41, 0.69, 41.68], [-4.83, 1.3, 41.68], [-8.73, 2.86, 41.35], [-3.52, 6.59, 41.35], [-3.52, 2.86, 41.35], [-8.73, 6.59, 41.35], [-2.2, 1.3, 41.02], [-10.05, 0.69, 41.03], [-10.04, 5.03, 41.02], [-2.2, 4.42, 41.02], [-6.12, 1.0, 39.4], [-6.12, 4.72, 39.4], [-0.91, 1.0, 39.4], [-0.92, 4.72, 39.4], [-7.46, 2.86, 39.4], [-4.78, 6.59, 39.4], [-1.79, 6.59, 39.4], [-0.04, 2.86, 39.4], [-7.9, 6.58, 39.4], [-4.35, 2.87, 39.4], [-10.05, 0.68, 37.77], [-2.2, 1.31, 37.78], [-2.2, 4.42, 37.77], [-10.04, 5.03, 37.77], [-3.52, 6.59, 37.45], [-8.73, 2.86, 37.44], [-8.73, 6.59, 37.44], [-3.52, 2.86, 37.45], [-7.41, 5.03, 37.12], [-4.84, 4.41, 37.12], [-4.83, 1.3, 37.12], [-7.41, 0.69, 37.12], [-0.91, 4.72, 35.49], [-0.91, 1.0, 35.49], [-6.12, 4.72, 35.49], [-6.12, 1.0, 35.49], [-2.25, 6.58, 35.49], [-9.99, 2.86, 35.49], [-7.0, 2.86, 35.49], [-5.24, 6.58, 35.49], [-2.69, 2.85, 35.49], [-9.56, 6.59, 35.49], [-4.81, 4.41, 33.93], [-7.43, 5.02, 33.87], [-7.48, 0.69, 33.99], [-4.86, 1.3, 33.84], [-8.64, 2.78, 33.57], [-3.55, 6.61, 33.49], [-3.56, 2.84, 33.48], [-8.69, 6.63, 33.52], [-2.23, 1.28, 33.13], [-10.08, 0.67, 33.11], [-9.99, 4.99, 33.16], [-2.2, 4.43, 33.24], [-5.83, 1.07, 31.31], [-6.1, 4.73, 31.72], [-0.99, 0.93, 31.5], [-0.9, 4.77, 31.76], [-7.48, 2.72, 31.61], [-4.81, 6.58, 31.59], [-1.8, 6.53, 31.49], [-0.32, 2.88, 31.38], [-7.83, 6.63, 31.61], [-4.42, 2.92, 31.61], [-9.82, 0.62, 30.23], [-10.33, 5.06, 29.79], [-8.84, 2.81, 29.71], [-8.76, 6.47, 29.75], [-7.33, 4.84, 29.66], [-7.25, 0.85, 29.15]], "largest_force_eV_per_A": 0.043}, "notes_on_the_results": {"warnings": ["Lu₂WO₆'s bare levels, and so the dipole, are those of its partly filled plane, and may be far from a real surface's. So may the line-up, where the crystals hardly bond.", "In the slab of La₂Zr₂O₇, the elements' potentials have shifted from the bulk's by amounts that differ by 0.30 eV, and their mean places its edges.", "La₂Zr₂O₇'s bare levels, and so the dipole, are those of its partly filled plane, and may be far from a real surface's. So may the line-up, where the crystals hardly bond.", "The joined cell has rearranged, moving an atom of O in Lu₂WO₆ by 3.1 Å, and another search could end elsewhere.", "The crystals have begun to react or mix, and the values include that. These atoms have lost at least half of their shortest bonds to their own crystal, and are bonded to the other: 1 O of Lu₂WO₆ (from W to Zr).", "Alone, the slab of Lu₂WO₆ has rearranged, moving an atom of O by 2.9 Å. Its bare levels are that slab's, and the work is measured against it."]}, "run_times": ["structure search with the learned potential PET-MAD and D3 (254 atoms): 670 s on 16 vCPUs (AMD EPYC).", "r²SCAN+rVV10 potentials and edges of a bulk crystal in our DFT code (36 atoms): 31 s on 16 vCPUs (AMD EPYC).", "HSE06 band edges of a bulk crystal in our DFT code (36 atoms): 98 s on 60 vCPUs (AMD EPYC).", "r²SCAN+rVV10 potentials and edges of a bulk crystal in our DFT code (22 atoms): 9 s on 16 vCPUs (AMD EPYC).", "HSE06 band edges of a bulk crystal in our DFT code (22 atoms): 13 s on 60 vCPUs (AMD EPYC).", "r²SCAN+rVV10 relaxation of a slab in our DFT code, 8 runs (144 to 254 atoms): 630 to 16,952 s each on 16 vCPUs (Intel Xeon).", "r²SCAN+rVV10 single point of a slab in our DFT code, 4 runs (144 to 254 atoms): 356 to 4,622 s each on 16 vCPUs (AMD EPYC, Intel Xeon).", "r²SCAN+rVV10 relaxation of a slab in our DFT code (110 atoms): 88 s on 16 vCPUs (Intel Xeon).", "r²SCAN+rVV10 single point of a slab in our DFT code (110 atoms): 111 s on 16 vCPUs (Intel Xeon)."]}